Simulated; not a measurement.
{"formula": "Ba3Al2S6", "space_group": "C2/c", "property": "effective masses", "method": {"name": "r²SCAN+rVV10 without spin–orbit coupling or phonons, as the bare bands' conductivity masses, averaged over each edge's carriers at 300 K", "program": "The DFT code and BoltzTraP2 26.3.1", "known_error": "In our tests against HSE06 with spin–orbit coupling, r²SCAN's mean masses were 8% off for the electrons of 12 semiconductors and 13% off for the holes of nine, which were mostly too light."}, "notes": ["A carrier's mass is the harmonic mean over directions.", "The distance to the next band is the least at one k-point, among the states within 0.1 eV of the edge.", "Coordinates of k are in the reciprocal axes of the conventional cell.", "The remaining notes are on the crystal's structure and ground state.", "The gap in r²SCAN+rVV10 is typically 20 to 30% too narrow, by our tests."], "values": {"electron_mass_mₑ": 1.6, "electron_masses_by_direction_mₑ": {"at 13° from c": 1.3, "along b": 1.4, "at 13° from the normal to the bc plane": 3.0}, "electron_density_of_states_mass_mₑ": 2.8, "effective_density_of_conduction_states_at_300_K_per_cm3": 1.2e+20, "conduction_bottom_at": "near k = (0.07, 0.29, 0)", "distance_to_the_next_conduction_band_eV": 0.08, "hole_mass_mₑ": 1.9, "hole_masses_by_direction_mₑ": {"at 6° from c": 0.93, "along b": 3.2, "at 6° from the normal to the bc plane": 5.5}, "hole_density_of_states_mass_mₑ": 2.0, "effective_density_of_valence_states_at_300_K_per_cm3": 7.2e+19, "valence_top_at": "Γ", "distance_to_the_next_valence_band_eV": 0.11}, "structure": {"cell": {"a": 9.053, "b": 14.452, "c": 8.983, "beta": 91.94}, "sites": [["Ba", "4e", 0, 0.0358, 0.25], ["Ba", "8f", 0.0987, 0.3627, 0.01], ["Al", "8f", 0.1831, 0.1652, 0.5672], ["S", "8f", 0.0587, 0.1433, 0.9565], ["S", "8f", 0.1833, 0.4503, 0.3366], ["S", "8f", 0.2273, 0.3069, 0.6675]], "relaxed_in": "r²SCAN+rVV10", "starting_structure": "a guess, made by putting other elements into another crystal's structure, and relaxing or resizing it with learned potentials"}, "ground_state": {"method": "r²SCAN+rVV10", "program": "dft", "energy_above_hull_meV_per_atom": 3, "magnetic_order": "none"}, "run_times": {"this_property": ["r²SCAN+rVV10 single point with band energies, 6 runs (22 atoms, 16 k-points): from 10 s (bands at 14 k-points) to 50 s (bands at 320 k-points) on 16 vCPUs (AMD EPYC), summing to 2.9 min.", "r²SCAN+rVV10 single point with band energies (22 atoms, 16 k-points, bands at 1 k-point): 14 s on 4 vCPUs (AMD EPYC).", "BoltzTraP2, band interpolation and Boltzmann transport (22 atoms, 9 bands, 485 irreducible k-points): 9 s on 4 vCPUs (AMD EPYC).", "Together these used 48 vCPU-minutes."]}}